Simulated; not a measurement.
{"series": "The 180° wall on (21-30), an IDB* with a kink every 2½ cells, whose step moves those kinks, in bulk CdSe that is strained across its polar axis", "what_changes": "the biaxial strain", "about": "These values are gathered from the members' own records, and the series may have further members that aren't given here. A pair of members is compared in the methods that have both. The methods disagree on it if two put it in opposite orders, each by more than any stated margin, and it's otherwise too close to tell if one is within that margin. Signs are counted likewise. A percentage is null where the mean size is within the margin. Agreement between methods doesn't show that they're right.", "quantities": [{"quantity": "the wall's energy, in mJ/m²", "methods_and_checks": ["Plane-wave PAW DFT at 0 K in the DFT code. r²SCAN+rVV10, r²SCAN and PBEsol each have their own structures, and the LDA and HSE06 are single points on the first's, scaled to their own lattices. No directly measured wall energy was found to check these against."], "members": [{"member": "−3%", "r²SCAN+rVV10": 154.5, "r²SCAN": 134.9, "PBEsol": 131.7, "LDA": 155.9, "HSE06": 125.6}, {"member": "0%", "r²SCAN+rVV10": 122.7, "r²SCAN": 107.1, "PBEsol": 106.0, "LDA": 126.0, "HSE06": 99.9}, {"member": "+3%", "r²SCAN+rVV10": 91.2, "r²SCAN": 79.8, "PBEsol": 79.4, "LDA": 95.1, "HSE06": 75.4}], "agreement": {"margin": 2.0, "all methods": {"on_each_member's_sign": {"agree": 3, "disagree": 0}, "on_each_pair's_order": {"agree": 3, "disagree": 0}}, "r²SCAN against r²SCAN+rVV10": {"on_each_member's_sign": {"agree": 3, "disagree": 0}, "on_each_pair's_order": {"agree": 3, "disagree": 0}, "mean_difference": -15.5, "mean_absolute_difference_as_percent_of_the_mean_size": 12.6, "mean_absolute_difference_in_changes_between_members_as_percent_of_their_mean_size": 13.0}, "PBEsol against r²SCAN+rVV10": {"on_each_member's_sign": {"agree": 3, "disagree": 0}, "on_each_pair's_order": {"agree": 3, "disagree": 0}, "mean_difference": -17.1, "mean_absolute_difference_as_percent_of_the_mean_size": 13.9, "mean_absolute_difference_in_changes_between_members_as_percent_of_their_mean_size": 17.4}, "LDA against r²SCAN+rVV10": {"on_each_member's_sign": {"agree": 3, "disagree": 0}, "on_each_pair's_order": {"agree": 3, "disagree": 0}, "mean_difference": 2.87, "mean_absolute_difference_as_percent_of_the_mean_size": 2.3, "mean_absolute_difference_in_changes_between_members_as_percent_of_their_mean_size": 3.9}, "HSE06 against r²SCAN+rVV10": {"on_each_member's_sign": {"agree": 3, "disagree": 0}, "on_each_pair's_order": {"agree": 3, "disagree": 0}, "mean_difference": -22.5, "mean_absolute_difference_as_percent_of_the_mean_size": 18.3, "mean_absolute_difference_in_changes_between_members_as_percent_of_their_mean_size": 20.7}}}, {"quantity": "the barrier to one step of the whole wall, in mJ/m²", "methods_and_checks": ["Plane-wave PAW DFT at 0 K in the DFT code. r²SCAN+rVV10, r²SCAN and PBEsol each have their own structures, and the LDA and HSE06 are single points on the first's, scaled to their own lattices. These barriers are for a periodic cell, and none has been checked against a measurement. In AlN eight defects' effects on one changed by 100% of their mean size, on average, in a cell of twice the area."], "members": [{"member": "−3%", "r²SCAN+rVV10": 78.0, "r²SCAN": 77.5, "PBEsol": 83.7, "LDA": 90.1, "HSE06": 78.7}, {"member": "0%", "r²SCAN+rVV10": 60.6, "r²SCAN": 59.8, "PBEsol": 64.8, "LDA": 70.2, "HSE06": 60.5}, {"member": "+3%", "r²SCAN+rVV10": 45.3, "r²SCAN": 45.9, "PBEsol": 49.4, "LDA": 52.9, "HSE06": 47.5}], "agreement": {"margin": 2.0, "all methods": {"on_each_member's_sign": {"agree": 3, "disagree": 0}, "on_each_pair's_order": {"agree": 3, "disagree": 0}}, "r²SCAN against r²SCAN+rVV10": {"on_each_member's_sign": {"agree": 3, "disagree": 0}, "on_each_pair's_order": {"agree": 3, "disagree": 0}, "mean_difference": -0.233, "mean_absolute_difference_as_percent_of_the_mean_size": 1.0, "mean_absolute_difference_in_changes_between_members_as_percent_of_their_mean_size": 4.3}, "PBEsol against r²SCAN+rVV10": {"on_each_member's_sign": {"agree": 3, "disagree": 0}, "on_each_pair's_order": {"agree": 3, "disagree": 0}, "mean_difference": 4.67, "mean_absolute_difference_as_percent_of_the_mean_size": 7.6, "mean_absolute_difference_in_changes_between_members_as_percent_of_their_mean_size": 4.9}, "LDA against r²SCAN+rVV10": {"on_each_member's_sign": {"agree": 3, "disagree": 0}, "on_each_pair's_order": {"agree": 3, "disagree": 0}, "mean_difference": 9.77, "mean_absolute_difference_as_percent_of_the_mean_size": 15.9, "mean_absolute_difference_in_changes_between_members_as_percent_of_their_mean_size": 13.8}, "HSE06 against r²SCAN+rVV10": {"on_each_member's_sign": {"agree": 3, "disagree": 0}, "on_each_pair's_order": {"agree": 3, "disagree": 0}, "mean_difference": 0.933, "mean_absolute_difference_as_percent_of_the_mean_size": 1.6, "mean_absolute_difference_in_changes_between_members_as_percent_of_their_mean_size": 7.0}}}]}